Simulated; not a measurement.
{"material": "amorphous Si₅₂Al₄₈ oxynitride with 22% N", "family": "silicate, aluminate and oxynitride glasses", "design": {"Al": 48, "Mg": 0, "Sr": 0, "La": 0, "Y": 0, "Sc": 0, "Ta": 0, "Ti": 0, "nitrogen": 22}, "nominal_atomic_percent": {"Si": 20.11, "Al": 18.56, "O": 47.83, "N": 13.49}, "method": "One small cell of this glass, which a learned potential quenched from the melt. r²SCAN in the DFT code relaxed the atoms without spin, in a cell whose volume the potential had set, and HSE06 was run on the result. A gap lies between a cell's highest filled and lowest empty levels at Γ, so tail and defect states count. The formation energy is from the elements' crystals and O₂ and N₂ molecules, with no correction. The quench is many orders of magnitude faster than any real melt's, and the glass has no hydrogen or pores, so a deposited film may be denser or lighter. This composition may crystallise, unmix or lose nitrogen when it is really melted.", "check_against_measurements": "None of these values has been checked against measurements.", "atoms_in_the_cell": {"Al": 15, "N": 11, "O": 38, "Si": 16}, "shows_crystalline_order": false, "formation_energy_ev_per_atom": -2.521, "r2scan_gap_ev": 3.818, "hse06_gap_ev": 4.774, "relaxation": {"converged": true, "steps": 6, "energy_change_ev": -0.092, "largest_force_left_ev_per_angstrom": 0.041}, "structure_from_the_learned_potential": {"cubic_cell_side_angstrom": 9.966, "positions_angstrom": {"Al": [[0.725, 6.047, 4.489], [3.201, 3.776, 0.448], [0.188, 4.381, 0.14], [1.174, 1.543, 9.95], [0.037, 3.421, 4.41], [2.403, 1.526, 2.747], [3.15, 3.826, 4.879], [5.186, 5.228, 3.068], [9.195, 1.944, 2.409], [6.212, 9.581, 5.973], [9.427, 8.366, 6.228], [3.963, 8.583, 1.42], [8.949, 5.626, 6.977], [6.086, 3.394, 1.573], [7.557, 4.648, 4.026]], "N": [[5.632, 3.832, 4.723], [4.634, 7.501, 2.804], [3.316, 0.47, 7.852], [1.365, 2.432, 8.348], [1.825, 7.21, 3.549], [1.964, 5.055, 9.903], [7.658, 7.598, 2.457], [6.138, 0.921, 8.353], [2.808, 7.567, 8.232], [5.286, 8.577, 7.299], [6.862, 4.951, 2.193]], "O": [[9.845, 2.581, 0.783], [5.552, 1.111, 5.317], [4.69, 9.273, 0.053], [2.488, 2.209, 1.097], [9.746, 3.026, 6.087], [7.917, 9.683, 6.663], [8.469, 7.269, 7.55], [0.794, 9.201, 7.036], [9.44, 4.389, 8.304], [2.453, 7.627, 0.947], [1.403, 9.817, 9.569], [1.527, 4.409, 4.597], [6.53, 3.024, 9.954], [9.332, 5.368, 1.289], [4.445, 4.226, 1.628], [8.715, 1.776, 8.197], [3.564, 2.311, 3.875], [2.62, 9.638, 2.394], [0.229, 6.557, 6.093], [8.423, 3.007, 3.587], [0.086, 8.512, 1.912], [4.049, 2.816, 8.958], [9.238, 5.204, 4.072], [4.908, 5.798, 6.876], [6.003, 3.495, 7.409], [3.242, 3.049, 6.443], [8.356, 9.268, 9.221], [0.81, 2.027, 3.352], [8.488, 0.384, 2.517], [3.578, 7.579, 5.525], [6.291, 6.172, 4.277], [9.28, 8.589, 4.483], [3.71, 5.384, 4.069], [7.544, 5.001, 6.11], [7.694, 6.746, 9.939], [5.867, 2.081, 2.703], [0.34, 7.222, 9.349], [6.439, 8.809, 4.477]], "Si": [[8.789, 8.832, 2.952], [3.43, 7.014, 4.029], [5.938, 4.626, 6.279], [5.745, 2.567, 8.664], [6.295, 7.602, 3.495], [4.828, 9.734, 8.454], [2.935, 2.17, 7.739], [8.74, 7.68, 9.119], [7.921, 6.131, 1.504], [5.297, 2.208, 4.199], [9.83, 2.836, 7.654], [1.592, 8.255, 2.274], [4.175, 7.312, 7.037], [1.921, 6.725, 9.514], [1.999, 9.262, 8.12], [7.815, 0.43, 8.151]]}}, "structure_relaxed_by_dft": {"cubic_cell_side_angstrom": 9.966, "positions_angstrom": {"Al": [[0.71, 6.046, 4.477], [3.193, 3.774, 0.453], [0.177, 4.379, 0.144], [1.155, 1.538, 9.95], [0.031, 3.428, 4.4], [2.408, 1.529, 2.753], [3.134, 3.823, 4.871], [5.182, 5.223, 3.089], [9.182, 1.907, 2.439], [6.213, 9.607, 5.954], [9.464, 8.34, 6.232], [3.972, 8.59, 1.417], [8.965, 5.606, 6.978], [6.075, 3.397, 1.552], [7.557, 4.623, 4.026]], "N": [[5.653, 3.85, 4.683], [4.646, 7.506, 2.811], [3.31, 0.483, 7.866], [1.369, 2.435, 8.356], [1.832, 7.209, 3.558], [1.955, 5.055, 9.907], [7.67, 7.566, 2.488], [6.141, 0.929, 8.35], [2.812, 7.583, 8.241], [5.287, 8.582, 7.285], [6.856, 4.939, 2.204]], "O": [[9.831, 2.561, 0.803], [5.534, 1.134, 5.32], [4.689, 9.269, 0.047], [2.479, 2.203, 1.093], [9.745, 3.081, 6.096], [7.914, 9.697, 6.651], [8.475, 7.261, 7.543], [0.809, 9.199, 7.038], [9.435, 4.372, 8.325], [2.45, 7.63, 0.954], [1.382, 9.819, 9.566], [1.522, 4.402, 4.562], [6.534, 3.075, 9.923], [9.334, 5.361, 1.302], [4.439, 4.22, 1.626], [8.738, 1.76, 8.202], [3.575, 2.334, 3.859], [2.632, 9.639, 2.387], [0.25, 6.534, 6.099], [8.422, 2.988, 3.598], [0.095, 8.531, 1.946], [4.059, 2.832, 8.941], [9.23, 5.193, 4.069], [4.902, 5.8, 6.88], [6.015, 3.482, 7.368], [3.221, 3.057, 6.432], [8.366, 9.265, 9.202], [0.807, 1.997, 3.352], [8.448, 0.362, 2.558], [3.577, 7.579, 5.533], [6.263, 6.191, 4.299], [9.298, 8.547, 4.49], [3.71, 5.388, 4.09], [7.543, 5.018, 6.098], [7.696, 6.757, 9.957], [5.878, 2.07, 2.679], [0.329, 7.209, 9.36], [6.463, 8.845, 4.448]], "Si": [[8.779, 8.813, 2.976], [3.436, 7.016, 4.035], [5.938, 4.646, 6.256], [5.752, 2.581, 8.644], [6.294, 7.607, 3.508], [4.83, 9.736, 8.447], [2.935, 2.177, 7.738], [8.726, 7.673, 9.107], [7.916, 6.117, 1.511], [5.312, 2.215, 4.186], [9.837, 2.841, 7.651], [1.6, 8.254, 2.286], [4.179, 7.317, 7.04], [1.913, 6.723, 9.508], [1.994, 9.274, 8.13], [7.818, 0.427, 8.137]]}}, "run_times": ["a learned potential's quench at 7 K/ps in LAMMPS, 4 melts to a run, 4 runs (398 to 401 atoms): 3,716 to 3,950 s each on 4 vCPUs (AMD EPYC).", "a learned potential's quench of 6 small cells in LAMMPS (80 atoms): 236 s on 4 vCPUs (AMD EPYC).", "r²SCAN relaxation, 6 runs (78 to 83 atoms): 14 to 52 s each on 16 vCPUs (AMD EPYC, Intel Xeon).", "r²SCAN single point, 6 runs (78 to 83 atoms): 5 to 7 s each on 16 vCPUs (AMD EPYC).", "HSE06 single point, 6 runs (78 to 83 atoms): 10 to 15 s each on 16 vCPUs (AMD EPYC)."]}